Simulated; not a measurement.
{"property": "segregation of a dopant, solute or vacancy to a planar fault", "host": "WSi2", "host_structure": "C11b", "fault": "stacking fault on (1 1 0), with a shift of 1/4[1 -1 1]", "guest": "Co on a site of W", "series": ["Guests on sites of W at the stacking fault on (1 1 0), with a shift of 1/4[1 -1 1] in C11b WSi2"], "definition": "A segregation energy is that of the cell with the guest at a site, less that with it at the reference, 12.5 Å from the fault's middle. A negative one means that the fault binds the guest.", "method": "r²SCAN, with plane waves and PAW, in a fixed periodic cell of 132 sites, in which the faults lie 25 Å apart and the guest 9.0 Å from its images. The learned potential PET-MAD, which knows no charge, relaxed 15 starts, with the guest or its neighbours pushed off each site. r²SCAN relaxed every atom, from each ideal site, keeping each start's symmetry. The plane waves faded out smoothly about a cutoff of 510 eV, with Gaussian smearing of 0.2 eV, and energies are taken to zero width. It was relaxed on 3×3×1 k-points, and its energy is on 8×8×2. The DFT code's search for lower electronic states ran on each final structure, on the coarser mesh, and included magnetic ones. PBEsol and RPBE repeated the main sites as single points on r²SCAN's structures, at 390 and 390 eV. The structures were scaled by 0.999 for PBEsol and 1.011 for RPBE, which brings the pure host to that functional's own volume. There is no spin–orbit coupling, and no vibration or temperature. Neighbours are listed out to 3.15 Å, or to 1.22 times the nearest one's distance if that is more.", "known_errors": "These segregation energies haven't been checked against measurements. Wider or longer cells, or denser k-meshes, moved the energies of ten substitutional solutes in nonmagnetic elemental metals by 0.005 eV (5%) on average, and at most by 0.02. Larger cells weren't tried in compounds. A search with three times the starts and no symmetry changed one of 13 cases drawn at random, none of them an interstitial, by over 0.01 eV. That was Ni in TiN, by 0.06, which can leave its site in several directions. A metal's expansion is an estimate, corrected by the finer mesh's stress and a guessed stiffness, and can differ by 0.05 Å from its relaxed structure's.", "doubts": ["Some of these results are doubtful; see the notes after them."], "segregation_energy_on_the_site_nearest_the_fault's_middle_eV": {"r2SCAN": 0.209, "PBEsol": 0.075, "RPBE": 0.071}, "agreement": "The methods agree on the sign. They span 0.138, or 117% of their mean size.", "lowest_site_near_the_fault": {"height_ang": -3.37, "segregation_energy_eV": {"r2SCAN": -0.203, "PBEsol": -0.331, "RPBE": -0.318}}, "sites": [{"height_ang": -1.12, "segregation_energy_eV": {"r2SCAN": 0.209, "PBEsol": 0.075, "RPBE": 0.071}, "r2SCAN": {"without_the_guest": {"neighbours_ang": "4 Si at 2.591, 2 Si at 2.602, 2 Si at 2.608, 2 Si at 2.636", "bader_charge_e": 0.06}, "neighbours_ang": "1 Si at 2.348, 1 Si at 2.364, 1 Si at 2.525, 1 Si at 2.566, 1 Si at 2.588, 2 Si at 2.596, 1 Si at 2.643, 1 Si at 2.744, 1 Si at 2.752, 1 W at 3.009, 1 W at 3.022", "move_off_the_site_ang": 0.27, "bader_charge_e": -0.23, "segregation_on_the_coarser_mesh_eV": 0.174}}, {"height_ang": -3.37, "segregation_energy_eV": {"r2SCAN": -0.203, "PBEsol": -0.331, "RPBE": -0.318}, "r2SCAN": {"without_the_guest": {"neighbours_ang": "8 Si at 2.611, 2 Si at 2.616", "bader_charge_e": 0.1}, "neighbours_ang": "2 Si at 2.315, 4 Si at 2.552, 2 Si at 2.607, 2 Si at 2.871, 2 W at 2.979", "move_off_the_site_ang": 0.37, "bader_charge_e": -0.28, "segregation_on_the_coarser_mesh_eV": -0.271}}, {"height_ang": -5.64, "segregation_energy_eV": {"r2SCAN": 0.025}, "r2SCAN": {"without_the_guest": {"neighbours_ang": "2 Si at 2.604, 4 Si at 2.609, 4 Si at 2.617", "bader_charge_e": 0.08}, "neighbours_ang": "2 Si at 2.575, 4 Si at 2.581, 2 Si at 2.588, 2 Si at 2.622", "move_off_the_site_ang": 0.01, "bader_charge_e": 0.0, "moment_muB": 1.31, "segregation_on_the_coarser_mesh_eV": 0.007}}, {"height_ang": -10.19, "segregation_energy_eV": {"r2SCAN": 0.011}, "r2SCAN": {"without_the_guest": {"neighbours_ang": "8 Si at 2.611, 2 Si at 2.613", "bader_charge_e": 0.08}, "neighbours_ang": "8 Si at 2.584, 2 Si at 2.617", "move_off_the_site_ang": 0.0, "bader_charge_e": 0.01, "moment_muB": 1.34, "segregation_on_the_coarser_mesh_eV": 0.006}}, {"height_ang": 12.46, "role": "the reference", "stands_at_eV": 0.0, "r2SCAN": {"without_the_guest": {"neighbours_ang": "10 Si at 2.611", "bader_charge_e": 0.08}, "neighbours_ang": "8 Si at 2.584, 2 Si at 2.617", "move_off_the_site_ang": 0.0, "bader_charge_e": 0.01, "moment_muB": 1.33}}], "relaxation_volume_at_the_reference_from_the_cell's_pressure_r2SCAN_ang3": -2.8, "clean_fault_r2SCAN": {"energy_mJ_per_m2": 518, "expansion_along_the_normal_ang": -0.06, "volume_for_each_site_ang3": 13.38}, "perfect_crystal_r2SCAN": {"space_group": "I4/mmm (139)", "unstrained_cell_to_which_the_indices_refer": {"a_ang": 3.211, "b_ang": 3.211, "c_ang": 7.804, "alpha": 90.0, "beta": 90.0, "gamma": 90.0}, "bulk_modulus_at_fixed_shape_and_sites_GPa": 237}, "structures_r2SCAN": {"about": "The atoms are those nearest the guest, in Å from it, with z along the fault's normal.", "cell_ang": [[9.029, 0.0, 0.0], [4.46, 7.85, 0.0], [-2.257, 0.0, 24.918]], "at_a_height_of_-1.12_ang": ["Co 0.000 0.000 0.000", "Si -1.083 -0.636 -1.984", "Si 1.129 0.640 -1.976", "Si -2.150 -1.293 0.284", "Si 2.194 1.296 0.298", "Si 0.016 -2.578 0.230", "Si 0.039 2.586 0.230", "Si -2.232 1.299 0.272", "Si 2.289 -1.292 0.278", "Si 0.032 -1.245 2.445", "Si 0.043 1.254 2.449", "W -1.122 1.967 -1.981", "W 1.173 -1.961 -1.977", "W -2.222 -0.023 2.521", "W 2.299 0.035 2.534", "Si -3.378 0.653 -1.983", "Si -1.088 -3.273 -2.001", "Si 1.141 3.279 -2.000", "Si 3.428 -0.647 -1.981", "Si -2.212 2.592 2.493", "Si -2.216 -2.598 2.496", "W 0.027 0.002 -4.248", "Si 2.281 -2.583 2.495", "Si 2.285 2.606 2.499", "W -3.339 -1.948 -1.973", "W 3.388 1.951 -1.971", "W -4.483 0.003 0.294", "W -2.201 -3.922 0.251", "W 0.060 -3.880 2.483", "W 0.007 3.891 2.483"], "at_the_reference": ["Co 0.000 0.000 0.000", "Si -1.097 -0.639 -2.250", "Si 1.097 0.639 2.250", "Si -0.035 2.584 0.000", "Si -2.229 1.307 0.000", "Si -1.097 -0.638 2.251", "Si 1.097 0.638 -2.251", "Si 2.229 -1.307 0.000", "Si 0.035 -2.584 0.000", "Si -2.262 -1.317 0.000", "Si 2.262 1.317 0.000", "W -1.138 1.956 2.260", "W -1.139 1.956 -2.260", "W 1.139 -1.956 2.260", "W 1.138 -1.956 -2.260", "Si -3.396 0.650 2.272", "Si 1.112 3.274 2.272", "Si -3.396 0.650 -2.272", "Si 1.112 3.274 -2.272", "Si -1.112 -3.274 2.272", "Si 3.396 -0.650 2.272", "Si -1.112 -3.274 -2.272", "Si 3.396 -0.650 -2.272", "W -3.361 -1.956 2.258", "W -3.361 -1.956 -2.258", "W 3.361 1.956 2.258", "W 3.361 1.956 -2.258", "W 2.230 3.925 0.000", "W 4.514 0.000 0.000", "W 0.000 0.000 -4.538"]}, "notes_on_the_results": {"doubts": ["The guest's moment differs by over 1 μB between sites, so their energies are of unlike magnetic states.", "In PBEsol the largest moments at the main sites are 0, 0 and 0 μB, unlike r²SCAN's, so its energies are of another magnetic state."]}, "run_times": ["r²SCAN relaxation of the perfect crystal, in the DFT code (3 atoms): 45 s on 8 vCPUs (AMD EPYC).", "a search of a boundary's structures on the learned potential PET-MAD (33 atoms): 40 s on 16 vCPUs (Intel Xeon).", "r²SCAN relaxation of a fault, with single points of it and of the perfect crystal, in the DFT code (33 atoms): 418 s on 16 vCPUs (AMD EPYC).", "a search of a guest's sites and forms on the learned potential PET-MAD (132 atoms): 63 s on 16 vCPUs (AMD EPYC).", "r²SCAN runs of the wide cell without a guest, in the DFT code, 2 runs (132 atoms): 145 to 252 s each on 16 vCPUs (AMD EPYC).", "r²SCAN relaxation and single point of a guest at one site, in the DFT code, 4 runs (132 atoms): 1,018 to 4,017 s each on 32 vCPUs (AMD EPYC 9755, Intel Xeon).", "r²SCAN relaxation and single point of a guest at one site, in the DFT code (132 atoms): 1,932 s on 16 vCPUs (Intel Xeon Platinum 8488C).", "PBEsol search for the perfect crystal's volume, in the DFT code (3 atoms): 11 s on 8 vCPUs (AMD EPYC).", "PBEsol single points on r²SCAN's structures, in the DFT code (132 atoms): 844 s on 32 vCPUs (AMD EPYC).", "PBEsol single points on r²SCAN's structures, in the DFT code, 2 runs (132 atoms): 1,280 to 1,726 s each on 16 vCPUs (Intel Xeon).", "RPBE search for the perfect crystal's volume, in the DFT code (3 atoms): 21 s on 8 vCPUs (AMD EPYC).", "RPBE single points on r²SCAN's structures, in the DFT code, 3 runs (132 atoms): 860 to 1,814 s each on 16 vCPUs (AMD EPYC 9755, Intel Xeon)."]}